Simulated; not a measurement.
{"formula": "(H3O)I·2H2O", "space_group": "Cc", "property": "effective masses", "method": {"name": "r²SCAN+rVV10 without spin–orbit coupling or phonons, as the bare bands' conductivity masses, averaged over each edge's carriers at 300 K", "program": "The DFT code and BoltzTraP2 26.3.1", "known_error": "We have no test on crystals of molecules, whose masses depend strongly on the functional, and whose real carriers often hop as small polarons."}, "notes": ["A carrier's mass is the harmonic mean over directions.", "The distance to the next band is the least at one k-point, among the states within 0.1 eV of the edge.", "Spin–orbit coupling on its heavy atoms can change the masses markedly.", "Values are capped at 50 mₑ. A heavier mass is only rough, and the interpolation's noise can make it far too light.", "Coordinates of k are in the reciprocal axes of the conventional cell.", "The remaining notes are on the crystal's structure and ground state.", "In a crystal of molecules, the gap in r²SCAN+rVV10 was typically 35 to 45% narrower than by G₀W₀ in our tests.", "With spin–orbit coupling a gap in r²SCAN+rVV10 is usually too narrow, so it needn't be nearer the real one than the gap without."], "structure": {"cell": {"a": 12.384, "b": 6.047, "c": 6.251, "beta": 90.26}, "sites": [["O", "4a", 0, 0.1516, 0], ["O", "4a", -0.0004, 0.3434, 0.3466], ["O", "4a", 0.1299, 0.2514, 0.6539], ["H", "4a", 0.0022, 0.2571, 0.1948], ["H", "4a", 0.052, 0.2065, 0.894], ["H", "4a", 0.0557, 0.2911, 0.4557], ["H", "4a", 0.1754, 0.1196, 0.6398], ["H", "4a", 0.1804, 0.3756, 0.667], ["H", "4a", 0.4295, 0.3335, 0.4295], ["H", "4a", 0.428, 0.1786, 0.9152], ["I", "4a", 0.2809, 0.2494, 0.157]], "relaxed_in": "r²SCAN+rVV10", "starting_structure": "a guess, made by putting other elements into another crystal's structure, and relaxing or resizing it with learned potentials"}, "values": {"electron_mass_mₑ": 0.35, "electron_masses_by_direction_mₑ": {"along b": 0.34, "at 2° from c": 0.35, "at 2° from the normal to the bc plane": 0.37}, "electron_density_of_states_mass_mₑ": 0.35, "effective_density_of_conduction_states_at_300_K_per_cm3": 5.2e+18, "conduction_bottom_at": "Γ", "distance_to_the_next_conduction_band_eV": 1.07, "hole_mass_mₑ": 1.7, "hole_masses_by_direction_mₑ": {"along c": 1.1, "along b": 1.2, "along a": "over 50"}, "hole_density_of_states_mass_mₑ": 10, "effective_density_of_valence_states_at_300_K_per_cm3": 8e+20, "valence_top_at": "zone-boundary point k = (0.5, 0.5, −0.5)", "distance_to_the_next_valence_band_eV": 0.0}, "ground_state": {"method": "r²SCAN+rVV10", "program": "dft", "energy_above_hull_meV_per_atom": 0, "magnetic_order": "none"}, "notes_on_the_results": {"notes": ["The valence band comes within 0.02 eV of its top at Γ too.", "Holes, whose edge lies at the zone-boundary point k = (0.5, 0.5, −0.5): 1.14 mₑ along c, 1.18 along b and 60 along a, with a harmonic mean of 1.72. Their band comes within 0.02 eV of that edge at Γ, where the gap counts as direct. Their density-of-states mass, with all bands and valleys, is 10.1 mₑ. At the edge's own wavevector, the next band lies 0.01 eV lower. Among the states within 0.1 eV of the edge, that vertical distance falls to zero."]}, "run_times": {"this_property": ["r²SCAN+rVV10 single point with band energies, 5 runs (22 atoms, 48 k-points): from 8 s (bands at 69 k-points) to 23 s (bands at 320 k-points) on 16 vCPUs (Intel Xeon), summing to 86 s.", "BoltzTraP2, band interpolation and Boltzmann transport (22 atoms, 3 bands, 592 irreducible k-points): 6 s on 4 vCPUs (AMD EPYC).", "Together these used 23 vCPU-minutes."]}}